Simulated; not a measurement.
{"material": "P6₃/mmc Hf₃Al₃C₅(0001) on Fd-3m Ag₂MoO₄(111)", "family": "metals on semiconductors and insulators", "design": {"substrate": "Ag2MoO4", "film": "Hf3Al3C5", "fit": 1}, "method": "One abrupt interface between two stoichiometric slabs in vacuum, at 0 K, with the film strained to the substrate. Indices are on the axes of each space group's standard setting. Each crystal was relaxed beforehand in r²SCAN+rVV10 in VASP. The learned potential PET-MAD ranked its faces and endings, and with D3 chose the arrangement, and but for magnetic metals and some other magnets set the film's thinning and inner displacements and each slab's far face, which DFT holds as they are. r²SCAN+rVV10 in our DFT code (PAW, 480 eV, dipole correction) relaxed up to 6 Å on each side of the interface, and the same atoms of each slab alone, for up to three pairs of endings. The values are those of the pair with the highest work of separation less the cost of its two cuts, which is the potential's less what the bare slabs gain in DFT. Band edges are those of the unstrained bulk crystals in HSE06, plus any spin–orbit shift from r²SCAN in VASP, lined up by the atoms' potentials in each slab's middle, and followed to the interface along any field there.", "check_against_measurements": {"summary": "The barriers were compared with published measurements on 249 pairs, whatever face was measured and with a pair's two barriers related by its measured gap, and were 0.45 eV off for electrons and 0.53 for holes (root mean square), with the largest misses on wide gaps. Their differences between two substrates under one metal beat predicting none, though for electrons only narrowly without the gaps of over 5 eV, but those between two metals on one substrate didn't: they were 0.44 eV off against 0.38, though 70% of those measured at 0.2 eV or more had the right sign. The works were compared with those of 62 pairs, mostly from liquid drops on ceramics or glass and then raised by 28% (the median by which the solid metals' calculated surface energies exceed their liquids' measured surface tensions), and were 0.76 J/m² too high on average, most of all on nitrides, SiC and diamond, and their differences were worse than predicting none (1.04 against 0.54 J/m²). The dipole is unchecked. Where two metals' barriers were calculated to differ by 0.65 eV or more, the measured difference was typically a third of that, so a ranking of metals is the calculation's, and may not hold in real contacts. The 25 electron barriers that were calculated at 0.6 eV or less, with 1.5 eV or more for holes, were 0.5 eV too low on average. About a fifth of the library was added after this comparison: most of its magnets, ordered alloys and semimetals, every crystal of over 24 atoms, and those with Pr, Nd or a noble gas. Eleven electron barriers with those metals, seven of them Cr's, were then 0.77 eV off, or 0.43 without Cr on BN, which was 2.2 eV too low. Three more were stopped unfinished.", "properties": {"electron barrier": {"bar": "missed, with an error in a change of substrate of 0.63 eV, against a bar of 0.40 and 1.31 for predicting no change", "least_change_taken_as_resolved": "0.65 eV"}, "hole barrier": {"bar": "missed, with an error in a change of substrate of 0.80 eV, against a bar of 0.40 and 1.71 for predicting no change", "least_change_taken_as_resolved": "0.8 eV"}}, "failed": {"a barrier's change between two metals on one substrate": "an error of 0.44 eV, against a bar of 0.40 and 0.38 for predicting no change", "work of separation": "an error in a change of 1.04 J/m², against a bar of 0.45 and 0.54 for predicting no change"}}, "known_limit": "Against measurements of liquid metals on crystals with a gap, this method's works of separation did worse than predicting no change. They are those of ideal, clean faces, and can be many times the measured ones, above all on diamond, SiC and nitrides. Our DFT code often warns that a k-mesh, which is shifted off Γ, lacks the crystal's symmetry. For 107 bulk crystals with that warning, the HSE06 gaps were within 0.1 eV of VASP's. Its effect on the slabs is untested.", "warnings": ["Nothing tests how far the two crystals would react in time, or whether this interface could be grown. Other faces, endings or oxygen contents can give very different values."], "caution": "Some of these results are doubtful; see the notes after them.", "substrate": {"formula": "Ag2MoO4", "space_group": "Fd-3m", "lattice_lengths_A": [9.24, 9.24, 9.24], "face": "(111)", "cells_in_the_ending": 2, "outer_planes_before_relaxing": "Ag₃, O₈ at 1.4 Å, Mo₂ at 2.0 Å, Ag₂ at 2.7 Å", "on_the_relaxed_bare_face": "each element's outermost atom lies at a depth of 0.0 Å for O, 0.6 Å for Ag and 1.1 Å for Mo", "hse06_gap_eV": 3.5, "r2scan_rvv10_gap_without_spin_orbit_coupling_eV": 2.34, "spin_orbit_coupling_included": true, "bare_ionisation_energy_eV": 6.98, "bare_electron_affinity_eV": 3.48}, "film": {"formula": "Hf3Al3C5", "space_group": "P6_3/mmc", "lattice_lengths_A": [3.312, 3.312, 27.327], "face": "(0001)", "cells_in_the_ending": 1, "outer_planes_before_relaxing": "Al, C at 0.7 Å, Hf at 2.2 Å", "on_the_relaxed_bare_face": "each element's outermost atom lies at a depth of 0.0 Å for Al, 0.7 Å for C and 2.3 Å for Hf", "note": "The lattice lengths are the unstrained crystal's, and the bare levels the strained film's.", "bare_work_function_eV": 3.69}, "fit": "8 cells of Hf₃Al₃C₅(0001) on 2 of Ag₂MoO₄(111), with [11-20] along [1-10], in 73.9 Å² and 200 atoms; the film is strained by −1.4% and −1.4% in the plane and +0.9% along its normal", "values": {"electron_barrier_eV": 1.65, "hole_barrier_eV": 1.85, "work_of_separation_J_per_m2": 2.82, "shortest_distance_across_A": 1.78, "interface_dipole_eV": -1.44}, "standard_errors": {}, "definitions": {"electron_barrier_eV": "The substrate's conduction edge less the Fermi level.", "hole_barrier_eV": "The Fermi level less the substrate's valence edge.", "work_of_separation_J_per_m2": "The energy to part the interface into two relaxed slabs, with the film still strained.", "shortest_distance_across_A": "The shortest distance between an atom of the substrate and one of the film.", "interface_dipole_eV": "How far joining raises the film's levels against the substrate's, from where a common vacuum level puts them."}, "search": ["the learned potential PET-MAD, with D3's dispersion, relaxed 64 placings of 4 pairs of endings, and has a work of separation of 2.89 J/m² for this one", "Ag₂MoO₄(111) is made neutral by a partly filled outer plane, and ends, before relaxing and in 2 cells of its face, in Ag₃, O₈ at 1.4 Å, Mo₂ at 2.0 Å, Ag₂ at 2.7 Å", "Hf₃Al₃C₅ ends, before relaxing and in one cell of its face, in Al, C at 0.7 Å, Hf at 2.2 Å"], "other_endings": ["in the same DFT with Ag₂MoO₄ ending in O₂, Ag at 1.1 Å, Mo₂ at 1.8 Å, O₆ at 2.4 Å, which ranks 1.03 J/m² behind: electron barrier 1.46 eV, hole barrier 2.03 eV, dipole −2.42 eV and work of separation 1.81 J/m², with a bare ionisation energy of 8.14 eV for Ag₂MoO₄ and Al–O nearest across (its joined cell's furthest atom, of Ag, moved 0.49 Å)", "in the same DFT with Hf₃Al₃C₅ ending in AlC, Al at 2.0 Å, C at 2.7 Å, which ranks 1.40 J/m² behind: electron barrier 0.73 eV, hole barrier 2.76 eV, dipole −0.10 eV and work of separation 1.45 J/m², with a bare work function of 4.12 eV for Hf₃Al₃C₅ and Al–O nearest across (its joined cell's furthest atom, of O, moved 1.08 Å; less sure, for a rearranged bare slab)"], "bonding": "shortest distance across 1.78 Å (Al–O, the film's atom first); contacts within 1.17 times their covalent radii and 0.7 Å of both atoms' shortest: Al–O 5.4 per nm² at 1.78–1.80 Å, Al–Ag 8.1 per nm² at 2.55–2.84 Å", "structure": {"cell_A": [[-3.267, 5.658, 0.0], [-9.8, -5.658, 0.0], [0.0, 0.0, 48.0]], "symbols": "Ag Ag Ag O O O O O O O O Mo Mo Ag Ag Mo Mo O O O O O O O O Ag Ag Ag Ag Ag Ag O O O O O O O O Mo Mo Ag Ag Mo Mo O O O O O O O O Ag Ag Ag Ag Ag Ag O O O O O O O O Mo Mo Ag Ag Mo Mo O O O O O O O O Ag Ag Ag Ag Ag Ag O O O O O O O O Mo Mo Ag Ag Mo Mo O O O O O O O O Ag Ag Ag Al C Al C Hf C Hf C Hf C Al Al C Al C Hf C Hf C Hf C Al Al C Al C Hf C Hf C Hf C Al Al C Al C Hf C Hf C Hf C Al Al C Al C Hf C Hf C Hf C Al Al C Al C Hf C Hf C Hf C Al Al C Al C Hf C Hf C Hf C Al Al C Al C Hf C Hf C Hf C Al", "substrate_atoms": 112, "positions_from_the_learned_potential_A": [[-4.5, -1.57, 7.13], [-4.54, 4.91, 6.86], [-11.58, -1.03, 7.12], [-8.28, 1.3, 8.15], [-11.13, 0.97, 7.83], [-6.6, -2.03, 7.79], [-1.97, 1.0, 7.74], [-4.78, 0.67, 7.33], [-3.35, 3.17, 6.57], [-5.9, 3.32, 8.06], [-9.81, -1.98, 8.17], [-6.56, -3.66, 8.5], [-3.54, 1.83, 7.79], [-9.8, -5.32, 9.17], [-6.61, -0.05, 9.03], [-6.12, 3.53, 9.83], [-9.91, -1.84, 9.9], [-6.74, -3.55, 10.29], [-3.74, 2.32, 9.47], [-4.38, -1.29, 10.12], [-4.89, 4.62, 10.51], [-6.28, 1.93, 10.62], [-11.4, -0.95, 10.37], [-8.48, -0.96, 10.48], [-9.98, -3.5, 10.59], [-1.73, 0.95, 11.82], [-8.16, -4.69, 11.85], [-3.2, 3.48, 11.74], [-8.26, 1.03, 11.75], [-4.66, 0.81, 11.69], [-6.47, -1.68, 11.69], [-5.08, 2.93, 13.19], [-4.72, -2.73, 13.19], [-3.27, -0.21, 13.19], [-8.35, -2.73, 13.19], [-11.25, -2.73, 13.19], [-9.8, -0.21, 13.19], [-0.0, 0.0, 13.34], [-6.53, 0.0, 13.34], [-3.27, -1.89, 13.79], [-9.8, -1.89, 13.79], [-6.53, -3.77, 14.46], [-3.27, 1.89, 14.46], [-0.0, 0.0, 15.12], [-6.53, 0.0, 15.12], [-3.27, -1.89, 15.57], [-9.8, -1.89, 15.57], [-1.45, 0.84, 15.72], [-8.35, -4.82, 15.72], [-3.27, 3.98, 15.72], [-7.99, 0.84, 15.72], [-5.08, 0.84, 15.72], [-6.53, -1.68, 15.72], [-8.17, -2.83, 17.12], [-8.17, 2.83, 17.12], [-9.8, 0.0, 17.12], [-4.9, 2.83, 17.12], [-1.63, 2.83, 17.12], [-3.27, 0.0, 17.12], [-11.61, -0.84, 18.53], [-1.45, -0.84, 18.53], [-9.8, -3.98, 18.53], [-5.08, -0.84, 18.53], [-7.99, -0.84, 18.53], [-6.53, 1.68, 18.53], [-6.53, -3.77, 18.68], [-3.27, 1.89, 18.68], [-0.0, 0.0, 19.12], [-6.53, 0.0, 19.12], [-3.27, -1.89, 19.79], [-9.8, -1.89, 19.79], [-6.53, -3.77, 20.46], [-3.27, 1.89, 20.46], [-0.0, 0.0, 20.9], [-6.53, 0.0, 20.9], [-7.99, -2.93, 21.05], [-5.08, -2.93, 21.05], [-9.8, 0.21, 21.05], [-4.72, 2.73, 21.05], [-1.81, 2.73, 21.05], [-3.27, 0.21, 21.05], [-5.13, -0.89, 22.43], [-4.84, 4.68, 22.38], [-6.57, 1.65, 22.4], [-11.1, -0.82, 22.41], [-8.1, -0.97, 22.84], [-9.65, -3.6, 22.4], [-8.53, 0.29, 24.92], [-11.23, 0.78, 24.88], [-6.32, -2.65, 25.0], [-1.58, 1.12, 23.55], [-4.41, 1.54, 23.93], [-2.75, 3.83, 23.63], [-6.85, 3.57, 23.53], [-9.96, -2.33, 25.1], [-9.76, 1.36, 25.6], [-2.82, 2.18, 24.27], [-0.15, 0.06, 25.47], [-6.24, 0.19, 24.79], [-6.56, 3.75, 25.3], [-10.4, -2.52, 26.74], [-9.98, 1.35, 27.45], [-2.41, 2.2, 26.04], [-4.08, -0.43, 25.83], [-4.82, 4.01, 25.58], [-7.12, 2.37, 26.23], [-11.69, -1.44, 27.59], [-8.96, -1.67, 27.6], [-10.1, -4.17, 27.55], [-4.1, 2.96, 27.41], [-5.31, 0.6, 27.49], [-6.72, -1.54, 27.08], [-6.94, 3.25, 41.43], [-3.67, -0.52, 41.18], [-3.67, -0.52, 39.23], [-6.94, 3.25, 38.31], [-5.3, 4.19, 36.92], [-3.67, -0.53, 35.61], [-6.94, 3.24, 34.26], [-5.3, 4.2, 32.91], [-3.68, -0.53, 31.62], [-6.96, 3.24, 30.05], [-5.29, 4.14, 29.39], [-3.67, 3.25, 41.43], [-3.67, 5.14, 41.18], [-3.67, 5.14, 39.23], [-3.67, 3.25, 38.31], [-11.84, -1.47, 36.92], [-3.67, 5.13, 35.61], [-3.67, 3.25, 34.27], [-11.83, -1.46, 32.89], [-3.67, 5.13, 31.63], [-3.64, 3.27, 30.25], [-11.82, -1.43, 29.37], [-5.31, 0.42, 41.43], [-5.31, 2.31, 41.18], [-5.3, 2.31, 39.23], [-5.3, 0.42, 38.31], [-3.67, 1.36, 36.92], [-5.3, 2.3, 35.61], [-5.3, 0.41, 34.27], [-3.66, 1.35, 32.91], [-5.29, 2.29, 31.66], [-5.29, 0.43, 30.31], [-3.7, 1.39, 29.39], [-2.04, 0.42, 41.43], [-2.04, 2.31, 41.18], [-2.04, 2.31, 39.23], [-2.04, 0.42, 38.31], [-10.2, -4.3, 36.92], [-2.04, 2.3, 35.61], [-2.04, 0.42, 34.26], [-10.2, -4.3, 32.89], [-2.03, 2.31, 31.63], [-2.04, 0.4, 30.05], [-10.19, -4.32, 29.32], [-11.84, 0.42, 41.43], [-8.57, -3.35, 41.18], [-8.57, -3.35, 39.23], [-11.84, 0.42, 38.31], [-10.2, 1.36, 36.92], [-8.57, -3.36, 35.61], [-11.83, 0.42, 34.26], [-10.2, 1.36, 32.88], [-8.57, -3.36, 31.6], [-11.81, 0.43, 30.1], [-10.17, 1.35, 29.23], [-8.57, 0.42, 41.43], [-8.57, 2.31, 41.18], [-8.57, 2.31, 39.23], [-8.57, 0.42, 38.31], [-6.94, 1.36, 36.92], [-8.57, 2.3, 35.61], [-8.57, 0.42, 34.26], [-6.95, 1.36, 32.9], [-8.58, 2.3, 31.59], [-8.56, 0.41, 30.08], [-6.89, 1.33, 29.36], [-10.21, -2.41, 41.43], [-10.21, -0.52, 41.18], [-10.2, -0.52, 39.23], [-10.2, -2.41, 38.31], [-8.57, -1.47, 36.92], [-10.2, -0.53, 35.61], [-10.2, -2.41, 34.26], [-8.58, -1.47, 32.89], [-10.2, -0.52, 31.61], [-10.22, -2.43, 30.17], [-8.6, -1.47, 29.33], [-6.94, -2.41, 41.43], [-6.94, -0.52, 41.18], [-6.94, -0.52, 39.23], [-6.94, -2.41, 38.31], [-5.3, -1.47, 36.92], [-6.94, -0.53, 35.61], [-6.94, -2.41, 34.26], [-5.3, -1.48, 32.9], [-6.93, -0.53, 31.62], [-6.95, -2.43, 30.11], [-5.35, -1.41, 29.31]], "relaxed_positions_A": [[-4.5, -1.57, 7.13], [-4.54, 4.91, 6.86], [-11.58, -1.03, 7.12], [-8.28, 1.3, 8.15], [-11.13, 0.97, 7.83], [-6.6, -2.03, 7.79], [-1.97, 1.0, 7.74], [-4.78, 0.67, 7.33], [-3.35, 3.17, 6.57], [-5.9, 3.32, 8.06], [-9.81, -1.98, 8.17], [-6.56, -3.66, 8.5], [-3.54, 1.83, 7.79], [-9.8, -5.32, 9.17], [-6.61, -0.05, 9.03], [-6.12, 3.53, 9.83], [-9.91, -1.84, 9.9], [-6.74, -3.55, 10.29], [-3.74, 2.32, 9.47], [-4.38, -1.29, 10.12], [-4.89, 4.62, 10.51], [-6.28, 1.93, 10.62], [-11.4, -0.95, 10.37], [-8.48, -0.96, 10.48], [-9.98, -3.5, 10.59], [-1.73, 0.95, 11.82], [-8.16, -4.69, 11.85], [-3.2, 3.48, 11.74], [-8.26, 1.03, 11.75], [-4.66, 0.81, 11.69], [-6.47, -1.68, 11.69], [-5.08, 2.93, 13.19], [-4.72, -2.73, 13.19], [-3.27, -0.21, 13.19], [-8.35, -2.73, 13.19], [-11.25, -2.73, 13.19], [-9.8, -0.21, 13.19], [0.0, 0.0, 13.34], [-6.53, 0.0, 13.34], [-3.27, -1.89, 13.79], [-9.8, -1.89, 13.79], [-6.53, -3.77, 14.46], [-3.27, 1.89, 14.46], [0.0, 0.0, 15.12], [-6.53, 0.0, 15.12], [-3.27, -1.89, 15.57], [-9.8, -1.89, 15.57], [-1.45, 0.84, 15.72], [-8.35, -4.82, 15.72], [-3.27, 3.98, 15.72], [-7.99, 0.84, 15.72], [-5.08, 0.84, 15.72], [-6.53, -1.68, 15.72], [-8.17, -2.83, 17.12], [-8.17, 2.83, 17.12], [-9.8, 0.0, 17.12], [-4.9, 2.83, 17.12], [-1.63, 2.83, 17.12], [-3.27, 0.0, 17.12], [-11.61, -0.84, 18.53], [-1.45, -0.84, 18.53], [-9.8, -3.98, 18.53], [-5.08, -0.84, 18.53], [-7.99, -0.84, 18.53], [-6.53, 1.68, 18.53], [-6.53, -3.77, 18.68], [-3.27, 1.89, 18.68], [0.0, 0.0, 19.12], [-6.53, 0.0, 19.12], [-3.27, -1.89, 19.79], [-9.8, -1.89, 19.79], [-6.53, -3.77, 20.46], [-3.27, 1.89, 20.46], [0.0, 0.0, 20.9], [-6.53, 0.0, 20.9], [-7.99, -2.93, 21.05], [-5.08, -2.93, 21.05], [-9.8, 0.21, 21.05], [-4.72, 2.73, 21.05], [-1.81, 2.73, 21.05], [-3.27, 0.21, 21.05], [-5.12, -0.9, 22.5], [-4.85, 4.67, 22.38], [-6.64, 1.59, 22.54], [-11.04, -0.84, 22.46], [-8.05, -1.01, 22.73], [-9.6, -3.62, 22.47], [-8.72, 0.13, 25.36], [-11.33, 1.01, 24.78], [-6.04, -2.73, 25.14], [-1.56, 1.1, 23.59], [-4.35, 1.56, 24.05], [-2.73, 3.83, 23.65], [-6.72, 3.61, 23.57], [-10.03, -2.37, 25.2], [-9.88, 1.37, 25.71], [-2.77, 2.18, 24.33], [-0.06, -0.02, 25.35], [-6.44, -0.05, 24.75], [-6.55, 3.73, 25.36], [-10.41, -2.53, 26.85], [-10.19, 1.45, 27.55], [-2.42, 2.22, 26.13], [-4.19, -0.55, 25.96], [-4.83, 4.13, 25.71], [-6.88, 2.25, 26.25], [-11.67, -1.41, 27.65], [-8.97, -1.68, 27.66], [-10.13, -4.17, 27.61], [-4.11, 2.99, 27.47], [-5.45, 0.68, 27.44], [-6.66, -1.61, 27.16], [-6.97, 3.27, 41.5], [-3.7, -0.5, 41.25], [-3.7, -0.51, 39.29], [-6.96, 3.27, 38.37], [-5.33, 4.21, 36.98], [-3.7, -0.51, 35.68], [-6.97, 3.26, 34.33], [-5.33, 4.21, 32.97], [-3.72, -0.51, 31.69], [-6.99, 3.26, 30.12], [-5.33, 4.14, 29.44], [-3.7, 3.27, 41.5], [-3.7, 5.15, 41.25], [-3.7, 5.15, 39.29], [-3.7, 3.27, 38.37], [-11.87, -1.45, 36.98], [-3.7, 5.15, 35.68], [-3.7, 3.26, 34.34], [-11.86, -1.45, 32.97], [-3.7, 5.14, 31.71], [-3.67, 3.29, 30.31], [-11.84, -1.41, 29.44], [-5.34, 0.44, 41.5], [-5.34, 2.32, 41.25], [-5.33, 2.32, 39.29], [-5.33, 0.44, 38.37], [-3.7, 1.38, 36.98], [-5.33, 2.32, 35.68], [-5.33, 0.43, 34.35], [-3.69, 1.37, 32.97], [-5.33, 2.31, 31.73], [-5.33, 0.45, 30.36], [-3.75, 1.41, 29.43], [-2.07, 0.44, 41.5], [-2.07, 2.32, 41.25], [-2.07, 2.32, 39.29], [-2.06, 0.44, 38.37], [-10.23, -4.28, 36.98], [-2.07, 2.32, 35.68], [-2.07, 0.43, 34.33], [-10.23, -4.28, 32.96], [-2.06, 2.33, 31.68], [-2.08, 0.41, 30.11], [-10.22, -4.31, 29.41], [-11.87, 0.44, 41.5], [-8.6, -3.33, 41.25], [-8.6, -3.33, 39.29], [-11.87, 0.44, 38.37], [-10.23, 1.38, 36.98], [-8.6, -3.34, 35.68], [-11.86, 0.43, 34.33], [-10.23, 1.38, 32.95], [-8.6, -3.34, 31.68], [-11.85, 0.44, 30.2], [-10.23, 1.38, 29.33], [-8.6, 0.44, 41.5], [-8.6, 2.32, 41.25], [-8.6, 2.32, 39.29], [-8.6, 0.44, 38.37], [-6.97, 1.38, 36.98], [-8.6, 2.32, 35.68], [-8.6, 0.44, 34.33], [-6.98, 1.38, 32.97], [-8.61, 2.32, 31.67], [-8.59, 0.43, 30.15], [-6.93, 1.35, 29.42], [-10.24, -2.39, 41.5], [-10.24, -0.5, 41.25], [-10.23, -0.51, 39.29], [-10.23, -2.39, 38.37], [-8.6, -1.45, 36.98], [-10.23, -0.51, 35.68], [-10.23, -2.39, 34.33], [-8.61, -1.45, 32.96], [-10.23, -0.51, 31.69], [-10.25, -2.41, 30.24], [-8.62, -1.46, 29.41], [-6.97, -2.39, 41.5], [-6.97, -0.5, 41.25], [-6.97, -0.51, 39.29], [-6.96, -2.39, 38.37], [-5.33, -1.45, 36.98], [-6.97, -0.51, 35.68], [-6.97, -2.39, 34.33], [-5.33, -1.46, 32.96], [-6.96, -0.51, 31.7], [-6.98, -2.4, 30.21], [-5.39, -1.39, 29.38]], "largest_force_eV_per_A": 0.043}, "notes_on_the_results": {"warnings": ["Ag₂MoO₄'s bare levels, and so the dipole, are those of its partly filled plane, and may be far from a real surface's. So may the line-up, where the crystals hardly bond.", "Hf₃Al₃C₅ has few states at its Fermi level, which its faces, strain or doping can therefore move, and it's calculated without spin–orbit coupling.", "The joined cell has rearranged, moving an atom of O in Ag₂MoO₄ by 1.8 Å, and another search could end elsewhere.", "Alone, the slab of Ag₂MoO₄ has rearranged, moving an atom of O by 2.0 Å. Its bare levels are that slab's, and the work is measured against it."]}, "run_times": ["structure search with the learned potential PET-MAD and D3 (200 atoms): 736 s on 16 vCPUs (AMD EPYC).", "r²SCAN+rVV10 potentials and edges of a bulk crystal in our DFT code (14 atoms): 8 s on 16 vCPUs (Intel Xeon).", "HSE06 band edges of a bulk crystal in our DFT code (14 atoms): 13 s on 16 vCPUs (AMD EPYC).", "r²SCAN+rVV10 relaxation of a slab in our DFT code, 7 runs (88 to 200 atoms): 96 to 2,251 s each on 16 vCPUs (AMD EPYC, Intel Xeon).", "r²SCAN+rVV10 single point of a slab in our DFT code, 4 runs (112 to 200 atoms): 159 to 981 s each on 60 vCPUs (AMD EPYC, Intel Xeon).", "r²SCAN+rVV10 single point of a slab in our DFT code, 3 runs (88 to 112 atoms): 172 to 373 s each on 16 vCPUs (AMD EPYC)."]}